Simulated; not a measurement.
{"formula": "Fr3IO5", "space_group": "Cmcm", "property": "relaxed structure and formation energy", "method": {"name": "r²SCAN", "program": "dft", "known_error": "On oxides and halides in our tests, it missed measured formation enthalpies by 0.07 eV per atom and volumes by 1% on average."}, "notes": ["The values with spin–orbit coupling rest on a further run, with no atom moved. All the others leave it out.", "The hull is built from a list of measured and predicted phases of these elements, in the same method. Most of those were relaxed by a learned potential and then loosely by DFT, which in a few left the potential's cell as it was.", "A label such as Fr1 counts that element's sites, in the structure's order.", "The formation energy is relative to bcc Fr (a calculated form, as the solid has never been made), solid I₂ and O₂ molecules.", "Our list of phases has no other structure of this formula, so none was compared.", "Nearly all the compounds of Fr from which the hull is built are copies of like elements' compounds, so a missing competing phase is likelier than usual.", "Francium has no stable isotope, so this crystal is radioactive.", "The gap in r²SCAN is typically 20 to 30% too narrow, by our tests."], "structure": {"cell": {"a": 9.879, "b": 8.988, "c": 9.507}, "sites": [["Fr", "4c", 0, 0.2046, 0.25], ["Fr", "8e", 0.2714, 0, 0], ["I", "4c", 0, 0.7437, 0.25], ["O", "4c", 0, 0.5398, 0.25], ["O", "8f", 0, 0.1676, 0.5756], ["O", "8g", 0.1887, 0.75, 0.25]], "relaxed_in": "r²SCAN", "before_relaxation": {"source": "a guess, made by putting other elements into another crystal's structure, with its cell estimated from like compounds, by learned potentials and a fit to DFT's volumes", "space_group": "Cmcm", "cell": {"a": 9.85, "b": 9.064, "c": 9.491}, "sites": [["Fr", "4c", 0, 0.1988, 0.25], ["Fr", "8e", 0.2726, 0, 0], ["I", "4c", 0, 0.7426, 0.25], ["O", "4c", 0, 0.5349, 0.25], ["O", "8f", 0, 0.1707, 0.5688], ["O", "8g", 0.1944, 0.7508, 0.25]]}}, "values": {"formation_energy_eV_per_atom": -1.183, "energy_above_hull_meV_per_atom": 0, "band_gap_eV": 2.53, "gap_is_direct": true, "least_direct_gap_eV": 2.53, "density_g_per_cm3": 6.89, "volume_Å3_per_atom": 23.45, "magnetic_order": "none", "formation_energy_with_spin_orbit_eV_per_atom": -1.176, "band_gap_with_spin_orbit_eV": 2.53, "least_direct_gap_with_spin_orbit_eV": 2.54, "dimensions_of_bonding": 3, "is_polar": false, "nearest_neighbours_Å": {"I–O": 1.83, "Fr–O": 3.01}, "neighbours": {"Fr1": "7 O (5 at 3.01 to 3.11 and 2 at 3.73 Å)", "Fr2": "10 O (8 at 3.16 to 3.37 and 2 at 3.81 Å)", "I": "5 O (1 at 1.83, 2 at 1.84 and 2 at 1.86 Å) [IO₅ trigonal bipyramid]", "O1": "1 I at 1.83 Å and 5 Fr (1 at 3.01 and 4 at 3.30 Å)", "O2": "1 I at 1.84 Å and 6 Fr (3 at 3.11 to 3.16 and 3 at 3.73 to 3.81 Å)", "O3": "1 I at 1.86 Å and 5 Fr (1 at 3.10, 2 at 3.29 and 2 at 3.37 Å)"}, "shortest_distances_of_other_pairs_Å": {"Fr–I": 3.94}, "lowest_mixture_of_other_formulas": [{"formula": "Fr5O6I", "space_group": "C2/m", "share_of_atoms": 0.533, "formation_energy_eV_per_atom": -1.191, "structure_is_by_analogy": true}, {"formula": "FrIO3", "space_group": "R3m", "share_of_atoms": 0.333, "formation_energy_eV_per_atom": -0.983, "structure_is_by_analogy": true}, {"formula": "FrO2", "space_group": "I4/mmm", "share_of_atoms": 0.133, "formation_energy_eV_per_atom": -0.891, "structure_is_by_analogy": true}], "energy_above_that_mixture_meV_per_atom": -101}, "notes_on_the_results": {"notes": ["DFT reaches this structure both by itself and after a learned potential has taken the relaxation's first steps. No distortion of lower symmetry was looked for, except any that an order of spins or orbitals brings, so the crystal may be unstable against one.", "The relaxed crystal is itself among the listed phases, one built by analogy with a form of Cs₃IO₅.", "No moments survive from a start with parallel spins.", "The band gap is direct, at Γ. The valence bands are as high at the zone-boundary point k = (0.5, 0.5, 0), to within 0.01 eV. Here k is in the reciprocal axes of the conventional cell."]}, "run_times": {"relaxation_and_ground_state": ["The learned potential PET-MAD, first guess at the structure, which DFT may not use (18 atoms): 13 s on 4 vCPUs (Intel Xeon).", "r²SCAN single point, 4 runs (18 atoms): from 22 s (16 k-points) to 1.9 min (32 k-points, spin-polarised) on 4 vCPUs (Intel Xeon), summing to 5.0 min.", "r²SCAN relaxation (18 atoms, 32 k-points, 12 steps): 2.0 min on 16 vCPUs (Intel Xeon).", "r²SCAN relaxation (18 atoms, 16 k-points, 6 steps): 98 s on 4 vCPUs (Intel Xeon).", "r²SCAN single point with band energies (18 atoms, 32 k-points, bands at 55 k-points): 30 s on 16 vCPUs (Intel Xeon).", "r²SCAN single point with band energies (18 atoms, 32 k-points, bands at 11 k-points): 41 s on 4 vCPUs (Intel Xeon).", "r²SCAN+SOC single point with band energies (18 atoms, 16 k-points, bands at 13 k-points): 73 s on 16 vCPUs (AMD EPYC).", "Together these used 91 vCPU-minutes."]}}